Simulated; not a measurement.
{"formula": "Fr2LiTlF6", "space_group": "Fm-3m", "property": "electric field gradients and quadrupole couplings", "method": {"name": "r²SCAN", "program": "dft", "known_error": "In our tests on 74 crystals, 83 quadrupole couplings of various elements lay typically 10% from the measured ones, and within 25% four times in five, though small ones can be far off."}, "notes": ["The gradients are for atoms at rest. Vzz is the tensor's principal value of largest size.", "Spin–orbit coupling is left out, which can move the gradients at and beside Tl. In our tests it moved some heavy elements' by next to nothing, and Bi's in Bi₂Se₃ by over half.", "The remaining notes are on the crystal's structure and ground state.", "Nearly all the compounds of Fr from which the hull is built are copies of like elements' compounds, so a missing competing phase is likelier than usual.", "The gap of a halide in r²SCAN is typically 25 to 35% too narrow, by our tests.", "With spin–orbit coupling a gap in r²SCAN is usually too narrow, so it needn't be nearer the real one than the gap without."], "values": {"sites": {"Fr": {"Vzz_1e21_V_per_m2": 0.0}, "Li": {"Vzz_1e21_V_per_m2": 0.0}, "Tl": {"Vzz_1e21_V_per_m2": 0.0}, "F": {"Vzz_1e21_V_per_m2": 11.2, "asymmetry": 0.0, "Vzz_axis": "along ⟨100⟩ (along its bonds to Li and Tl)"}}}, "structure": {"cell": {"a": 8.912}, "sites": [["Fr", "8c", 0.25, 0.25, 0.25], ["Li", "4a", 0, 0, 0], ["Tl", "4b", 0.5, 0.5, 0.5], ["F", "24e", 0.2531, 0, 0]], "relaxed_in": "r²SCAN", "starting_structure": "a guess, made by putting other elements into another crystal's structure, with its cell estimated from like compounds, by learned potentials and a fit to DFT's volumes"}, "ground_state": {"method": "r²SCAN", "program": "dft", "energy_above_hull_meV_per_atom": 22, "magnetic_order": "none"}, "notes_on_the_results": {"notes": ["Among the atoms of F, Vzz lies along 3 different directions.", "By Löwdin's projections, F's p orbital along the axis of Vzz holds 1.79 electrons, and the two across it 1.96 each on average. These counts move charge from anions to cations, so they compare only between sites with like neighbours, and to about 0.03 electron. In our tests an imbalance of under 0.2 electron followed the gradient poorly."]}, "run_times": {"this_property": ["r²SCAN single point with electric field gradients (10 atoms, 6×6×6 k-mesh): 10 s on 4 vCPUs (Intel Xeon).", "r²SCAN single point (10 atoms, 6×6×6 k-mesh): 11 s on 4 vCPUs (Intel Xeon).", "Together these used 84 vCPU-seconds."]}}